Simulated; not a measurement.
{"material": "Fm-3m LiI(100) on P6₃/mmc Na₃As(0001)", "family": "junctions of semiconductors and insulators", "design": {"substrate": "Na3As", "film": "LiI", "fit": 1}, "method": "One abrupt interface between two stoichiometric slabs in vacuum, at 0 K, with the film strained to the substrate. Indices are on the axes of each space group's standard setting. Each crystal was relaxed beforehand in r²SCAN+rVV10 in VASP. The learned potential PET-MAD ranked its faces and endings, and with D3 chose the arrangement, and but for magnetic metals and some other magnets set the film's thinning and inner displacements and each slab's far face, which DFT holds as they are. r²SCAN+rVV10 in our DFT code (PAW, 480 eV, dipole correction) relaxed up to 6 Å on each side of the interface, and the same atoms of each slab alone, for up to three pairs of endings. The values are those of the pair with the highest work of separation less the cost of its two cuts, which is the potential's less what the bare slabs gain in DFT. Band edges are those of the unstrained bulk crystals in HSE06, plus any spin–orbit shift from r²SCAN in VASP, lined up by the atoms' potentials in each slab's middle, and followed to the interface along any field there.", "check_against_measurements": {"summary": "The valence offsets were compared with published measurements on 103 pairs, whatever face was measured, and the conduction offsets on 40, many of them derived from measured gaps. They were 0.91 and 0.93 eV off (root mean square). Half of the valence offsets were within 0.38 eV, but 19 missed by over 1 eV, and the worst by 3.9 eV. Sorted afterwards, those with a face that is said to be made neutral by a partly filled plane, or with a warning of a field, did no better than predicting no change, and those with a gap of over 6 eV were about 1.2 eV off. The work and the dipole are unchecked. About a fifth of the library was added after this comparison: most of its magnets, ordered alloys and semimetals, every crystal of over 24 atoms, and those with Pr, Nd or a noble gas.", "properties": {"valence offset": {"bar": "missed, with a mean error in a change of 0.92 eV, against a bar of 0.35 and 1.76 for predicting no change", "least_change_taken_as_resolved": "0.95 eV"}, "conduction offset": {"bar": "missed, with a mean error in a change of 0.70 eV, against a bar of 0.35 and 1.42 for predicting no change", "least_change_taken_as_resolved": "0.95 eV"}}}, "known_limit": "Our DFT code often warns that a k-mesh, which is shifted off Γ, lacks the crystal's symmetry. For 107 bulk crystals with that warning, the HSE06 gaps were within 0.1 eV of VASP's. Its effect on the slabs is untested.", "warnings": ["Nothing tests how far the two crystals would react in time, or whether this interface could be grown. Other faces, endings or oxygen contents can give very different values."], "caution": "Some of these results are doubtful; see the notes after them.", "substrate": {"formula": "Na3As", "space_group": "P6_3/mmc", "lattice_lengths_A": [5.011, 5.011, 8.929], "face": "(0001)", "cells_in_the_ending": 1, "outer_planes_before_relaxing": "Na, NaAs at 1.5 Å", "on_the_relaxed_bare_face": "each element's outermost atom lies at a depth of 0.0 Å for Na and 1.4 Å for As", "hse06_gap_eV": 0.72, "r2scan_rvv10_gap_without_spin_orbit_coupling_eV": 0.69, "spin_orbit_coupling_included": true, "bare_ionisation_energy_eV": 2.9, "bare_electron_affinity_eV": 2.18}, "film": {"formula": "LiI", "space_group": "Fm-3m", "lattice_lengths_A": [5.97, 5.97, 5.97], "face": "(100)", "cells_in_the_ending": 1, "outer_planes_before_relaxing": "LiI, LiI at 3.0 Å", "on_the_relaxed_bare_face": "each element's outermost atom lies at a depth of 0.0 Å for I and 0.3 Å for Li", "note": "The lattice lengths are the unstrained crystal's, and the bare levels the strained film's.", "hse06_gap_eV": 4.96, "r2scan_rvv10_gap_without_spin_orbit_coupling_eV": 4.96, "spin_orbit_coupling_included": true, "bare_ionisation_energy_eV": 6.11, "bare_electron_affinity_eV": 1.15}, "fit": "6 cells of LiI(100) on 5 of Na₃As(0001), with [01-1] along [1-100], in 108.7 Å² and 184 atoms; the film is strained by +2.8% and −1.1% in the plane and −0.3% along its normal", "values": {"valence_offset_eV": -2.33, "conduction_offset_eV": 1.92, "work_of_separation_J_per_m2": 0.37, "shortest_distance_across_A": 2.52, "interface_dipole_eV": 0.89, "alignment": "straddling (type I), with the lower conduction edge in Na₃As and the higher valence edge in Na₃As"}, "standard_errors": {}, "definitions": {"valence_offset_eV": "The film's valence edge less the substrate's.", "conduction_offset_eV": "The film's conduction edge less the substrate's.", "work_of_separation_J_per_m2": "The energy to part the interface into two relaxed slabs, with the film still strained.", "shortest_distance_across_A": "The shortest distance between an atom of the substrate and one of the film.", "interface_dipole_eV": "How far joining raises the film's levels against the substrate's, from where a common vacuum level puts them."}, "search": ["the learned potential PET-MAD, with D3's dispersion, relaxed 32 placings, and has a work of separation of 0.42 J/m² for this one", "Na₃As ends, before relaxing and in one cell of its face, in Na, NaAs at 1.5 Å", "LiI ends, before relaxing and in one cell of its face, in LiI, LiI at 3.0 Å"], "other_endings": [], "bonding": "shortest distance across 2.52 Å (Li–As, the film's atom first); contacts within 1.17 times their covalent radii and 0.7 Å of both atoms' shortest: Li–As 1.8 per nm² at 2.52–2.57 Å, I–Na 6.4 per nm² at 3.02–3.48 Å", "structure": {"cell_A": [[0.0, 8.679, 0.0], [-12.527, -4.339, 0.0], [0.0, 0.0, 56.0]], "symbols": "Na Na As Na Na Na As Na Na Na As Na Na Na As Na Na Na As Na Na Na As Na Na Na As Na Na Na As Na Na Na As Na Na Na As Na Na Na As Na Na Na As Na Na Na As Na Na Na As Na Na Na As Na Na Na As Na Na Na As Na Na Na As Na Na Na As Na Na Na As Na Na Na As Na Na Na As Na Na Na As Na Na Na As Na Na Na As Na Li I Li I Li I Li I Li I Li I Li I Li I Li I Li I Li I Li I Li I Li I Li I Li I Li I Li I Li I Li I Li I Li I Li I Li I Li I Li I Li I Li I Li I Li I Li I Li I Li I Li I Li I Li I Li I Li I Li I Li I Li I Li I", "substrate_atoms": 100, "positions_from_the_learned_potential_A": [[-10.02, 2.89, 7.28], [-10.02, -0.0, 8.79], [-7.52, 1.44, 8.71], [-10.03, 2.89, 10.28], [-7.53, 1.44, 11.7], [-10.02, -0.0, 13.22], [-10.02, 2.89, 13.22], [-7.52, 1.45, 14.73], [-10.02, 2.89, 16.17], [-10.02, -0.0, 17.68], [-7.52, 1.45, 17.68], [-10.02, 2.89, 19.19], [-7.52, 1.45, 20.64], [-10.02, -0.0, 22.15], [-10.02, 2.89, 22.15], [-7.49, 1.46, 23.69], [-9.98, 2.89, 25.13], [-10.04, 0.05, 26.78], [-7.53, 1.47, 26.63], [-10.01, 3.03, 28.1], [-5.01, 2.89, 7.28], [-5.01, -0.0, 8.79], [-2.5, 1.44, 8.71], [-5.02, 2.89, 10.28], [-2.52, 1.44, 11.7], [-5.01, -0.0, 13.22], [-5.01, 2.89, 13.22], [-2.51, 1.45, 14.73], [-5.01, 2.89, 16.17], [-5.01, -0.0, 17.68], [-2.51, 1.45, 17.68], [-5.01, 2.89, 19.19], [-2.51, 1.45, 20.64], [-5.01, -0.0, 22.15], [-5.01, 2.89, 22.15], [-2.49, 1.47, 23.69], [-5.0, 2.89, 25.16], [-5.01, 0.06, 26.69], [-2.49, 1.47, 26.63], [-5.01, 3.06, 28.19], [-7.51, -1.45, 7.28], [-7.51, 4.34, 8.79], [-5.01, 5.78, 8.71], [-7.52, -1.45, 10.28], [-5.02, 5.78, 11.7], [-7.52, 4.34, 13.22], [-7.52, -1.45, 13.22], [-5.01, 5.79, 14.73], [-7.52, -1.45, 16.17], [-7.52, 4.34, 17.68], [-5.01, 5.79, 17.68], [-7.52, -1.45, 19.19], [-5.01, 5.79, 20.64], [-7.52, 4.34, 22.15], [-7.52, -1.45, 22.15], [-5.02, 5.8, 23.74], [-7.56, -1.4, 25.12], [-7.5, 4.38, 26.72], [-5.01, 5.83, 26.73], [-7.49, -1.37, 28.04], [-12.52, -1.45, 7.28], [-12.53, 4.34, 8.79], [-10.02, -2.9, 8.71], [-0.01, 2.89, 10.28], [-10.03, -2.89, 11.7], [0.0, 0.0, 13.22], [-0.0, 2.89, 13.22], [-10.02, -2.89, 14.73], [-0.0, 2.89, 16.17], [0.0, 0.0, 17.68], [-10.02, -2.89, 17.68], [-0.0, 2.89, 19.19], [-10.02, -2.89, 20.64], [0.0, 0.0, 22.15], [-0.0, 2.89, 22.15], [-10.03, -2.9, 23.69], [-12.51, -1.42, 25.14], [-12.5, -4.29, 26.69], [-10.0, -2.85, 26.63], [-0.05, 3.01, 28.13], [-2.5, 7.23, 7.28], [-2.5, 4.34, 8.79], [-12.53, 1.44, 8.71], [-2.51, 7.23, 10.28], [-0.01, 5.78, 11.7], [-2.51, 4.34, 13.22], [-2.51, 7.23, 13.22], [-0.0, 5.79, 14.73], [-2.51, 7.23, 16.17], [-2.51, 4.34, 17.68], [-0.0, 5.79, 17.68], [-2.51, 7.23, 19.19], [-0.0, 5.79, 20.64], [-2.51, 4.34, 22.15], [-2.51, 7.23, 22.15], [-12.52, 1.46, 23.7], [-2.48, 7.27, 25.11], [-2.52, 4.38, 26.72], [-0.02, 5.83, 26.65], [-2.5, 7.32, 28.02], [-9.09, 1.38, 48.46], [-11.18, 3.55, 48.72], [-11.17, 3.56, 45.8], [-9.09, 1.38, 45.67], [-9.09, 1.38, 42.77], [-11.18, 3.55, 42.77], [-11.18, 3.55, 39.79], [-9.09, 1.38, 39.79], [-9.09, 1.38, 36.82], [-11.18, 3.55, 36.82], [-11.19, 3.56, 33.97], [-9.09, 1.41, 33.85], [-8.88, 1.25, 31.14], [-11.28, 3.64, 30.84], [-9.09, -2.96, 48.46], [-11.18, -0.79, 48.72], [-11.17, -0.78, 45.8], [-9.09, -2.96, 45.67], [-9.09, -2.96, 42.77], [-11.18, -0.79, 42.77], [-11.18, -0.79, 39.79], [-9.09, -2.96, 39.79], [-9.09, -2.96, 36.82], [-11.18, -0.79, 36.82], [-11.19, -0.77, 33.98], [-9.09, -2.96, 33.83], [-9.25, -2.98, 31.06], [-11.09, -0.69, 30.8], [-0.74, 5.72, 48.46], [-2.82, -0.79, 48.72], [-2.82, -0.78, 45.8], [-0.74, 5.72, 45.67], [-0.74, 5.72, 42.77], [-2.83, -0.79, 42.77], [-2.83, -0.79, 39.79], [-0.74, 5.72, 39.79], [-0.74, 5.72, 36.82], [-2.83, -0.79, 36.82], [-2.86, -0.84, 34.01], [-0.74, 5.71, 33.83], [-0.61, 5.7, 31.04], [-2.89, -0.85, 30.97], [-0.74, 1.38, 48.46], [-2.82, 3.55, 48.72], [-2.82, 3.56, 45.8], [-0.74, 1.38, 45.67], [-0.74, 1.38, 42.77], [-2.83, 3.55, 42.77], [-2.83, 3.55, 39.79], [-0.74, 1.38, 39.79], [-0.74, 1.38, 36.82], [-2.83, 3.55, 36.82], [-2.84, 3.57, 34.0], [-0.74, 1.41, 33.86], [-0.96, 1.23, 31.17], [-2.81, 3.49, 30.7], [-4.91, 5.72, 48.46], [-7.0, -0.79, 48.72], [-6.99, -0.78, 45.8], [-4.92, 5.72, 45.67], [-4.92, 5.72, 42.77], [-7.01, -0.79, 42.77], [-7.01, -0.79, 39.79], [-4.92, 5.72, 39.79], [-4.92, 5.72, 36.82], [-7.01, -0.79, 36.82], [-7.0, -0.83, 34.0], [-4.92, 5.66, 33.82], [-4.94, 5.64, 30.98], [-6.94, -0.82, 30.96], [-4.91, 1.38, 48.46], [-7.0, 3.55, 48.72], [-6.99, 3.56, 45.8], [-4.92, 1.38, 45.67], [-4.92, 1.38, 42.77], [-7.01, 3.55, 42.77], [-7.01, 3.55, 39.79], [-4.92, 1.38, 39.79], [-4.92, 1.38, 36.82], [-7.01, 3.55, 36.82], [-7.02, 3.56, 33.99], [-4.91, 1.4, 33.89], [-4.9, 1.31, 31.21], [-7.02, 3.5, 30.72]], "relaxed_positions_A": [[-10.02, 2.89, 7.28], [-10.02, -0.0, 8.79], [-7.52, 1.44, 8.71], [-10.03, 2.89, 10.28], [-7.53, 1.44, 11.7], [-10.02, 0.0, 13.22], [-10.02, 2.89, 13.22], [-7.52, 1.45, 14.73], [-10.02, 2.89, 16.17], [-10.02, 0.0, 17.68], [-7.52, 1.45, 17.68], [-10.02, 2.89, 19.19], [-7.52, 1.45, 20.64], [-10.02, 0.0, 22.15], [-10.02, 2.89, 22.15], [-7.46, 1.51, 23.63], [-9.9, 2.9, 25.12], [-10.08, 0.1, 26.77], [-7.52, 1.5, 26.56], [-9.62, 3.24, 28.18], [-5.01, 2.89, 7.28], [-5.01, -0.0, 8.79], [-2.5, 1.44, 8.71], [-5.02, 2.89, 10.28], [-2.52, 1.44, 11.7], [-5.01, 0.0, 13.22], [-5.01, 2.89, 13.22], [-2.51, 1.45, 14.73], [-5.01, 2.89, 16.17], [-5.01, 0.0, 17.68], [-2.51, 1.45, 17.68], [-5.01, 2.89, 19.19], [-2.51, 1.45, 20.64], [-5.01, 0.0, 22.15], [-5.01, 2.89, 22.15], [-2.47, 1.41, 23.63], [-4.86, 2.88, 25.13], [-5.02, 0.03, 26.54], [-2.45, 1.44, 26.54], [-5.18, 2.8, 28.2], [-7.51, -1.45, 7.28], [-7.51, 4.34, 8.79], [-5.01, 5.78, 8.71], [-7.52, -1.45, 10.28], [-5.02, 5.78, 11.7], [-7.52, 4.34, 13.22], [-7.52, -1.45, 13.22], [-5.01, 5.79, 14.73], [-7.52, -1.45, 16.17], [-7.52, 4.34, 17.68], [-5.01, 5.79, 17.68], [-7.52, -1.45, 19.19], [-5.01, 5.79, 20.64], [-7.52, 4.34, 22.15], [-7.52, -1.45, 22.15], [-5.05, 5.81, 23.75], [-7.7, -1.29, 25.05], [-7.41, 4.44, 26.5], [-4.95, 5.84, 26.87], [-7.61, -1.3, 27.98], [-12.52, -1.45, 7.28], [-12.53, 4.34, 8.79], [-10.02, -2.9, 8.71], [-0.01, 2.89, 10.28], [-10.03, -2.89, 11.7], [0.0, 0.0, 13.22], [0.0, 2.89, 13.22], [-10.02, -2.89, 14.73], [0.0, 2.89, 16.17], [0.0, 0.0, 17.68], [-10.02, -2.89, 17.68], [0.0, 2.89, 19.19], [-10.02, -2.89, 20.64], [0.0, 0.0, 22.15], [0.0, 2.89, 22.15], [-10.07, -2.89, 23.65], [-12.61, -1.4, 25.14], [-12.41, -4.35, 26.51], [-9.95, -2.83, 26.59], [0.09, 2.61, 28.16], [-2.5, 7.23, 7.28], [-2.5, 4.34, 8.79], [-12.53, 1.44, 8.71], [-2.51, 7.23, 10.28], [-0.01, 5.78, 11.7], [-2.51, 4.34, 13.22], [-2.51, 7.23, 13.22], [0.0, 5.79, 14.73], [-2.51, 7.23, 16.17], [-2.51, 4.34, 17.68], [0.0, 5.79, 17.68], [-2.51, 7.23, 19.19], [0.0, 5.79, 20.64], [-2.51, 4.34, 22.15], [-2.51, 7.23, 22.15], [-12.49, 1.45, 23.71], [-2.48, 7.18, 25.11], [-2.51, 4.3, 27.05], [-0.05, 5.81, 26.76], [-2.44, 7.55, 28.0], [-9.16, 1.34, 48.5], [-11.25, 3.51, 48.76], [-11.24, 3.52, 45.84], [-9.17, 1.34, 45.72], [-9.17, 1.34, 42.81], [-11.26, 3.51, 42.81], [-11.26, 3.51, 39.84], [-9.17, 1.34, 39.84], [-9.17, 1.34, 36.86], [-11.26, 3.51, 36.86], [-11.32, 3.48, 33.89], [-9.16, 1.41, 33.9], [-8.83, 1.19, 31.17], [-11.41, 3.81, 30.74], [-9.16, -2.99, 48.5], [-11.25, -0.83, 48.76], [-11.24, -0.82, 45.84], [-9.17, -3.0, 45.72], [-9.17, -3.0, 42.81], [-11.26, -0.83, 42.81], [-11.26, -0.83, 39.84], [-9.17, -3.0, 39.84], [-9.17, -3.0, 36.86], [-11.26, -0.83, 36.86], [-11.31, -0.73, 33.89], [-9.2, -2.96, 33.86], [-9.24, -2.95, 31.04], [-11.09, -0.56, 30.76], [-0.81, 5.68, 48.5], [-2.9, -0.83, 48.76], [-2.89, -0.82, 45.84], [-0.82, 5.68, 45.72], [-0.82, 5.68, 42.81], [-2.91, -0.83, 42.81], [-2.91, -0.83, 39.84], [-0.82, 5.68, 39.84], [-0.82, 5.68, 36.86], [-2.91, -0.83, 36.86], [-2.92, -1.02, 33.96], [-0.8, 5.69, 33.92], [0.18, 5.86, 29.26], [-2.97, -1.05, 30.97], [-0.81, 1.34, 48.5], [-2.9, 3.51, 48.76], [-2.89, 3.52, 45.84], [-0.82, 1.34, 45.72], [-0.82, 1.34, 42.81], [-2.91, 3.51, 42.81], [-2.91, 3.51, 39.84], [-0.82, 1.34, 39.84], [-0.82, 1.34, 36.86], [-2.91, 3.51, 36.86], [-2.88, 3.64, 33.76], [-0.83, 1.38, 33.9], [-1.22, 1.09, 31.19], [-2.96, 3.25, 30.68], [-4.99, 5.68, 48.5], [-7.08, -0.83, 48.76], [-7.07, -0.82, 45.84], [-4.99, 5.68, 45.72], [-4.99, 5.68, 42.81], [-7.08, -0.83, 42.81], [-7.08, -0.83, 39.84], [-4.99, 5.68, 39.84], [-4.99, 5.68, 36.86], [-7.08, -0.83, 36.86], [-6.98, -0.93, 33.96], [-5.01, 5.62, 33.94], [-4.96, 5.97, 29.44], [-6.97, -0.88, 30.93], [-4.99, 1.34, 48.5], [-7.08, 3.51, 48.76], [-7.07, 3.52, 45.84], [-4.99, 1.34, 45.72], [-4.99, 1.34, 42.81], [-7.08, 3.51, 42.81], [-7.08, 3.51, 39.84], [-4.99, 1.34, 39.84], [-4.99, 1.34, 36.86], [-7.08, 3.51, 36.86], [-7.05, 3.58, 33.85], [-5.01, 1.34, 33.94], [-4.75, 1.11, 31.25], [-7.24, 3.51, 30.7]], "largest_force_eV_per_A": 0.037}, "notes_on_the_results": {"warnings": ["The joined cell has rearranged, moving an atom of Li in LiI by 1.9 Å, and another search could end elsewhere.", "The crystals have begun to react or mix, and the values include that. These atoms have lost at least half of their shortest bonds to their own crystal, and are bonded to the other: 1 Li of LiI (from I to As)."]}, "run_times": ["structure search with the learned potential PET-MAD and D3 (184 atoms): 163 s on 16 vCPUs (AMD EPYC).", "r²SCAN+rVV10 potentials and edges of a bulk crystal in our DFT code, 2 runs (2 to 8 atoms): 4 to 5 s each on 16 vCPUs (AMD EPYC).", "HSE06 band edges of a bulk crystal in our DFT code, 2 runs (2 to 8 atoms): 6 to 8 s each on 16 vCPUs (AMD EPYC, Intel Xeon).", "r²SCAN+rVV10 relaxation of a slab in our DFT code, 3 runs (84 to 184 atoms): 62 to 1,504 s each on 16 vCPUs (Intel Xeon).", "r²SCAN+rVV10 single point of a slab in our DFT code, 3 runs (84 to 184 atoms): 58 to 523 s each on 16 vCPUs (Intel Xeon)."]}